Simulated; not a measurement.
{"material": "P-3m1 Nd₂O₂Se(01-11) on Pmc2₁ AlInN₂(100) [wurtzite (11-20)]", "family": "junctions of semiconductors and insulators", "design": {"substrate": "AlInN2", "film": "Nd2O2Se", "fit": 1}, "method": "One abrupt interface between two stoichiometric slabs in vacuum, at 0 K, with the film strained to the substrate. Indices are on the axes of each space group's standard setting. Each crystal was relaxed beforehand in r²SCAN+rVV10 in VASP. The learned potential PET-MAD ranked its faces and endings, and with D3 chose the arrangement, and but for magnetic metals and some other magnets set the film's thinning and inner displacements and each slab's far face, which DFT holds as they are. r²SCAN+rVV10 in our DFT code (PAW, 480 eV, dipole correction) relaxed up to 6 Å on each side of the interface, and the same atoms of each slab alone, for up to three pairs of endings. The values are those of the pair with the highest work of separation less the cost of its two cuts, which is the potential's less what the bare slabs gain in DFT. Band edges are those of the unstrained bulk crystals in HSE06, plus any spin–orbit shift from r²SCAN in VASP, lined up by the atoms' potentials in each slab's middle, and followed to the interface along any field there.", "check_against_measurements": {"summary": "The valence offsets were compared with published measurements on 103 pairs, whatever face was measured, and the conduction offsets on 40, many of them derived from measured gaps. They were 0.91 and 0.93 eV off (root mean square). Half of the valence offsets were within 0.38 eV, but 19 missed by over 1 eV, and the worst by 3.9 eV. Sorted afterwards, those with a face that is said to be made neutral by a partly filled plane, or with a warning of a field, did no better than predicting no change, and those with a gap of over 6 eV were about 1.2 eV off. The work and the dipole are unchecked. About a fifth of the library was added after this comparison: most of its magnets, ordered alloys and semimetals, every crystal of over 24 atoms, and those with Pr, Nd or a noble gas.", "properties": {"valence offset": {"bar": "missed, with a mean error in a change of 0.92 eV, against a bar of 0.35 and 1.76 for predicting no change", "least_change_taken_as_resolved": "0.95 eV"}, "conduction offset": {"bar": "missed, with a mean error in a change of 0.70 eV, against a bar of 0.35 and 1.42 for predicting no change", "least_change_taken_as_resolved": "0.95 eV"}}}, "warnings": ["Under this face, AlInN₂'s ordered cell has planes with unlike shares of In and Al, where a random alloy's are alike. So its bare levels and the values belong to this ordering and ending, and needn't be the alloy's.", "The 4f electrons of Nd are held in the core, as for a trivalent atom, by pslibrary's PAW files with an added f projector that was set by agreement with VASP.", "AlInN₂ is a small ordered cell, which stands for a crystal whose mixed atoms are usually disordered. Its gap and band edges may differ from a random one's by a few tenths of an eV.", "In real Nd₂O₂Se, 4f levels can lie inside this gap, which may then be narrower, and neither code has them.", "Nothing tests how far the two crystals would react in time, or whether this interface could be grown. Other faces, endings or oxygen contents can give very different values."], "substrate": {"formula": "AlInN2", "space_group": "Pmc2_1", "lattice_lengths_A": [3.288, 5.762, 5.368], "face": "(100)", "cells_in_the_ending": 1, "outer_planes_before_relaxing": "Al₂N₂, In₂N₂ at 1.6 Å", "on_the_relaxed_bare_face": "each element's outermost atom lies at a depth of 0.0 Å for N, 0.3 Å for Al and 1.6 Å for In", "hse06_gap_eV": 2.51, "r2scan_rvv10_gap_without_spin_orbit_coupling_eV": 1.75, "spin_orbit_coupling_included": true, "bare_ionisation_energy_eV": 6.79, "bare_electron_affinity_eV": 4.28}, "film": {"formula": "Nd2O2Se", "space_group": "P-3m1", "lattice_lengths_A": [3.991, 3.991, 7.023], "face": "(01-11)", "cells_in_the_ending": 1, "outer_planes_before_relaxing": "O, Nd₂Se at 0.9 Å, O at 1.8 Å", "on_the_relaxed_bare_face": "each element's outermost atom lies at a depth of 0.0 Å for O, 0.5 Å for Se and 0.6 Å for Nd", "note": "The lattice lengths are the unstrained crystal's, and the bare levels the strained film's.", "hse06_gap_eV": 2.98, "r2scan_rvv10_gap_without_spin_orbit_coupling_eV": 2.46, "spin_orbit_coupling_included": true, "bare_ionisation_energy_eV": 5.21, "bare_electron_affinity_eV": 2.23}, "fit": "3 cells of Nd₂O₂Se(01-11) on 3 of AlInN₂(100), with [1-213] along [01-1], in 92.8 Å² and 234 atoms; the film is strained by +1.8% and −2.7% in the plane and +0.2% along its normal", "values": {"valence_offset_eV": 0.43, "conduction_offset_eV": 0.9, "work_of_separation_J_per_m2": 1.64, "shortest_distance_across_A": 1.81, "interface_dipole_eV": -1.16, "alignment": "staggered (type II), with the lower conduction edge in AlInN₂ and the higher valence edge in Nd₂O₂Se"}, "standard_errors": {}, "definitions": {"valence_offset_eV": "The film's valence edge less the substrate's.", "conduction_offset_eV": "The film's conduction edge less the substrate's.", "work_of_separation_J_per_m2": "The energy to part the interface into two relaxed slabs, with the film still strained.", "shortest_distance_across_A": "The shortest distance between an atom of the substrate and one of the film.", "interface_dipole_eV": "How far joining raises the film's levels against the substrate's, from where a common vacuum level puts them."}, "search": ["the learned potential PET-MAD, with D3's dispersion, relaxed 32 placings of 2 pairs of endings, and has a work of separation of 1.57 J/m² for this one", "AlInN₂ ends, before relaxing and in one cell of its face, in Al₂N₂, In₂N₂ at 1.6 Å", "Nd₂O₂Se ends, before relaxing and in one cell of its face, in O, Nd₂Se at 0.9 Å, O at 1.8 Å", "AlInN₂'s indices are on its ordered cell's axes, and its (100) is the (11-20) face of its parent wurtzite", "the potential has no spin, and was given La in place of Nd"], "other_endings": ["in the same DFT with AlInN₂ ending in In₂N₂, Al₂N₂ at 1.6 Å, which ranks 0.30 J/m² behind: valence offset +0.18 eV, conduction offset +0.64 eV, dipole −0.33 eV and work of separation 1.34 J/m², with a bare ionisation energy of 5.72 eV for AlInN₂ and O–In nearest across (its joined cell's furthest atom, of O, moved 0.63 Å)"], "bonding": "shortest distance across 1.81 Å (O–Al, the film's atom first); contacts within 1.17 times their covalent radii and 0.7 Å of both atoms' shortest: O–Al 3.2 per nm² at 1.81–1.87 Å, Nd–N 6.5 per nm² at 2.45–2.64 Å, Se–Al 2.2 per nm² at 2.52–2.65 Å, Nd–Al 1.1 per nm² at 3.20 Å", "structure": {"cell_A": [[5.368, 5.762, 0.0], [-10.736, 5.762, 0.0], [0.0, 0.0, 50.4]], "symbols": "In In N N Al Al N N In In N N Al Al N N In In N N Al Al N N In In N N Al Al N N In In N N Al Al N N In In N N Al Al N N In In N N Al Al N N In In N N Al Al N N In In N N Al Al N N In In N N Al Al N N In In N N Al Al N N In In N N Al Al N N In In N N Al Al N N In In N N Al Al N N In In N N Al Al N N In In N N Al Al N N In In N N Al Al N N In In N N Al Al N N O Nd Se Nd O O Nd Se Nd O O Nd Se Nd O O Nd Se Nd O O Nd Se Nd O O Nd Se Nd O O Nd Se Nd O O Nd Se Nd O O Nd Se Nd O O Nd Se Nd O O Nd Se Nd O O Nd Se Nd O O Nd Se Nd O O Nd Se Nd O O Nd Se Nd O O Nd Se Nd O O Nd Se Nd O O Nd Se Nd O", "substrate_atoms": 144, "positions_from_the_learned_potential_A": [[-5.3, 10.61, 6.73], [-2.61, 6.68, 6.74], [-8.61, 4.69, 6.7], [-0.56, 6.83, 6.69], [-2.69, 9.58, 8.26], [-5.38, 7.71, 8.26], [-6.18, 3.65, 8.24], [-3.5, 7.87, 8.24], [-5.38, 10.52, 9.92], [-2.69, 6.77, 9.92], [-8.56, 4.67, 9.92], [-0.51, 6.86, 9.92], [-2.67, 9.57, 11.55], [-5.36, 7.72, 11.55], [-6.16, 3.65, 11.55], [-3.48, 7.87, 11.55], [-5.36, 10.51, 13.2], [-2.68, 6.78, 13.2], [-8.55, 4.67, 13.2], [-0.5, 6.86, 13.2], [-2.67, 9.57, 14.84], [-5.36, 7.72, 14.84], [-6.16, 3.65, 14.84], [-3.48, 7.87, 14.84], [-5.36, 10.51, 16.49], [-2.68, 6.78, 16.49], [-8.55, 4.67, 16.49], [-0.5, 6.86, 16.49], [-2.67, 9.57, 18.13], [-5.36, 7.72, 18.13], [-6.16, 3.65, 18.13], [-3.48, 7.87, 18.13], [-5.36, 10.51, 19.77], [-2.68, 6.78, 19.77], [-8.55, 4.67, 19.77], [-0.5, 6.86, 19.77], [-2.67, 9.56, 21.42], [-5.37, 7.7, 21.36], [-6.17, 3.66, 21.42], [-3.49, 7.85, 21.46], [-5.34, 10.61, 23.05], [-2.65, 6.65, 23.05], [-8.57, 4.65, 23.13], [-0.5, 6.83, 22.97], [-2.8, 9.25, 24.62], [-5.29, 7.82, 24.18], [-6.32, 3.49, 24.71], [-3.6, 7.53, 24.71], [0.07, 4.85, 6.73], [-7.98, 6.68, 6.74], [2.13, 4.69, 6.7], [-5.93, 6.83, 6.69], [2.67, 3.81, 8.26], [-0.01, 1.95, 8.26], [-6.18, 9.42, 8.24], [1.87, 2.11, 8.24], [-0.01, 4.75, 9.92], [-8.06, 6.77, 9.92], [2.18, 4.67, 9.92], [-5.88, 6.86, 9.92], [2.7, 3.81, 11.55], [0.01, 1.96, 11.55], [-6.16, 9.41, 11.55], [1.89, 2.11, 11.55], [0.0, 4.75, 13.2], [-8.05, 6.78, 13.2], [2.19, 4.67, 13.2], [-5.87, 6.86, 13.2], [2.7, 3.81, 14.84], [0.01, 1.96, 14.84], [-6.16, 9.41, 14.84], [1.89, 2.11, 14.84], [0.0, 4.75, 16.49], [-8.05, 6.78, 16.49], [2.19, 4.67, 16.49], [-5.87, 6.86, 16.49], [2.7, 3.81, 18.13], [0.01, 1.96, 18.13], [-6.16, 9.41, 18.13], [1.89, 2.11, 18.13], [0.0, 4.75, 19.77], [-8.05, 6.78, 19.77], [2.19, 4.67, 19.77], [-5.87, 6.86, 19.77], [2.72, 3.8, 21.39], [0.04, 2.0, 21.41], [-6.13, 9.44, 21.44], [1.92, 2.09, 21.46], [0.07, 4.8, 23.09], [-8.16, 6.81, 23.27], [2.26, 4.74, 22.97], [-6.01, 6.77, 22.91], [2.91, 3.94, 24.53], [0.07, 2.35, 24.65], [-5.99, 9.39, 24.69], [1.89, 2.41, 24.82], [-5.3, 4.85, 6.73], [2.76, 6.68, 6.74], [-3.24, 4.69, 6.7], [-0.56, 1.07, 6.69], [-2.69, 3.81, 8.26], [-0.01, 7.71, 8.26], [-0.81, 3.65, 8.24], [-3.5, 2.11, 8.24], [-5.38, 4.75, 9.92], [2.67, 6.77, 9.92], [-3.19, 4.67, 9.92], [-0.51, 1.1, 9.92], [-2.67, 3.81, 11.55], [0.01, 7.72, 11.55], [-0.8, 3.65, 11.55], [-3.48, 2.11, 11.55], [-5.36, 4.75, 13.2], [2.69, 6.78, 13.2], [-3.18, 4.67, 13.2], [-0.5, 1.09, 13.2], [-2.67, 3.81, 14.84], [0.01, 7.72, 14.84], [-0.8, 3.65, 14.84], [-3.48, 2.11, 14.84], [-5.36, 4.75, 16.49], [2.69, 6.78, 16.49], [-3.18, 4.67, 16.49], [-0.5, 1.09, 16.49], [-2.67, 3.81, 18.13], [0.01, 7.72, 18.13], [-0.8, 3.65, 18.13], [-3.48, 2.11, 18.13], [-5.36, 4.75, 19.77], [2.69, 6.78, 19.77], [-3.18, 4.67, 19.77], [-0.5, 1.09, 19.77], [-2.69, 3.8, 21.39], [0.02, 7.73, 21.38], [-0.79, 3.68, 21.45], [-3.46, 2.1, 21.4], [-5.5, 4.7, 23.18], [2.75, 6.81, 23.06], [-3.3, 4.63, 23.0], [-0.43, 1.2, 23.16], [-2.7, 3.72, 24.5], [0.06, 7.71, 24.53], [-0.88, 3.93, 24.78], [-3.45, 2.08, 24.66], [-2.32, 6.99, 43.71], [-1.02, 5.11, 43.15], [-3.91, 4.0, 43.25], [-1.37, 8.78, 42.73], [-0.05, 6.93, 41.95], [-1.27, 4.63, 40.77], [-3.54, 4.69, 39.98], [-6.38, 3.67, 39.8], [-0.28, 6.48, 39.63], [-2.56, 6.52, 38.85], [-3.77, 4.26, 37.55], [-6.05, 4.33, 36.78], [0.06, 7.14, 36.65], [-2.76, 6.1, 36.51], [-1.47, 4.25, 35.74], [-6.26, 3.91, 34.44], [0.41, 7.82, 33.67], [-2.42, 6.79, 33.54], [-1.67, 3.83, 33.4], [-3.96, 3.9, 32.64], [0.23, 7.42, 31.32], [-2.05, 7.47, 30.53], [-1.33, 4.51, 30.33], [-4.13, 3.51, 30.25], [-6.38, 3.6, 29.56], [-2.23, 7.12, 28.15], [-0.96, 5.09, 27.21], [-0.41, 2.04, 27.17], [-1.15, 9.04, 27.17], [-0.16, 6.96, 26.17], [-5.9, 8.91, 43.71], [-4.6, 7.03, 43.15], [-7.49, 5.92, 43.25], [-4.94, 10.7, 42.73], [-3.63, 8.85, 41.95], [-4.84, 6.56, 40.77], [-7.12, 6.61, 39.98], [-9.96, 5.6, 39.8], [-3.86, 8.4, 39.63], [-6.14, 8.44, 38.85], [-7.35, 6.18, 37.55], [-9.63, 6.25, 36.78], [-3.52, 9.06, 36.65], [-6.34, 8.02, 36.51], [-5.05, 6.17, 35.74], [-9.84, 5.83, 34.44], [-3.17, 9.74, 33.67], [-6.0, 8.71, 33.54], [-5.25, 5.75, 33.4], [-7.53, 5.82, 32.64], [-3.37, 9.36, 31.28], [-5.62, 9.4, 30.46], [-4.88, 6.46, 30.3], [-7.76, 5.45, 30.17], [-10.03, 5.47, 29.4], [-5.92, 9.05, 28.05], [-4.35, 7.25, 27.22], [-3.73, 4.31, 26.9], [-5.12, 10.74, 26.81], [-3.35, 9.43, 26.38], [1.26, 5.07, 43.71], [2.56, 3.19, 43.15], [-0.33, 2.08, 43.25], [2.21, 6.86, 42.73], [3.53, 5.01, 41.95], [2.31, 2.71, 40.77], [0.04, 2.77, 39.98], [-2.8, 1.75, 39.8], [3.3, 4.56, 39.63], [1.02, 4.6, 38.85], [-0.19, 2.34, 37.55], [-2.47, 2.41, 36.78], [3.64, 5.22, 36.65], [0.82, 4.18, 36.51], [2.11, 2.33, 35.74], [-2.68, 1.99, 34.44], [3.99, 5.9, 33.67], [1.15, 4.87, 33.54], [-8.83, 7.67, 33.4], [-0.38, 1.98, 32.64], [3.79, 5.49, 31.29], [1.49, 5.54, 30.5], [2.23, 2.6, 30.38], [-0.61, 1.54, 30.21], [-2.91, 1.63, 29.43], [1.17, 5.07, 28.18], [2.45, 3.05, 27.38], [-7.16, 6.17, 27.1], [2.13, 6.91, 26.96], [2.92, 4.94, 26.04]], "relaxed_positions_A": [[-5.3, 10.61, 6.73], [-2.61, 6.68, 6.74], [-8.61, 4.69, 6.7], [-0.56, 6.83, 6.69], [-2.69, 9.58, 8.26], [-5.38, 7.71, 8.26], [-6.18, 3.65, 8.24], [-3.5, 7.87, 8.24], [-5.38, 10.52, 9.92], [-2.69, 6.77, 9.92], [-8.56, 4.67, 9.92], [-0.51, 6.86, 9.92], [-2.67, 9.57, 11.55], [-5.36, 7.72, 11.55], [-6.16, 3.65, 11.55], [-3.48, 7.87, 11.55], [-5.36, 10.51, 13.2], [-2.68, 6.78, 13.2], [-8.55, 4.67, 13.2], [-0.5, 6.86, 13.2], [-2.67, 9.57, 14.84], [-5.36, 7.72, 14.84], [-6.16, 3.65, 14.84], [-3.48, 7.87, 14.84], [-5.36, 10.51, 16.49], [-2.68, 6.78, 16.49], [-8.55, 4.67, 16.49], [-0.5, 6.86, 16.49], [-2.67, 9.57, 18.13], [-5.36, 7.72, 18.13], [-6.16, 3.65, 18.13], [-3.48, 7.87, 18.13], [-5.36, 10.51, 19.77], [-2.68, 6.78, 19.77], [-8.55, 4.67, 19.77], [-0.5, 6.86, 19.77], [-2.67, 9.56, 21.44], [-5.37, 7.7, 21.36], [-6.17, 3.66, 21.42], [-3.49, 7.85, 21.46], [-5.34, 10.62, 23.05], [-2.65, 6.64, 23.08], [-8.57, 4.65, 23.13], [-0.49, 6.83, 22.98], [-2.84, 9.24, 24.64], [-5.31, 7.79, 24.21], [-6.36, 3.44, 24.7], [-3.62, 7.5, 24.73], [0.07, 4.85, 6.73], [-7.98, 6.68, 6.74], [2.13, 4.69, 6.7], [-5.93, 6.83, 6.69], [2.67, 3.81, 8.26], [-0.01, 1.95, 8.26], [-6.18, 9.42, 8.24], [1.87, 2.11, 8.24], [-0.01, 4.75, 9.92], [-8.06, 6.77, 9.92], [2.18, 4.67, 9.92], [-5.88, 6.86, 9.92], [2.7, 3.81, 11.55], [0.01, 1.96, 11.55], [-6.16, 9.41, 11.55], [1.89, 2.11, 11.55], [0.0, 4.75, 13.2], [-8.05, 6.78, 13.2], [2.19, 4.67, 13.2], [-5.87, 6.86, 13.2], [2.7, 3.81, 14.84], [0.01, 1.96, 14.84], [-6.16, 9.41, 14.84], [1.89, 2.11, 14.84], [0.0, 4.75, 16.49], [-8.05, 6.78, 16.49], [2.19, 4.67, 16.49], [-5.87, 6.86, 16.49], [2.7, 3.81, 18.13], [0.01, 1.96, 18.13], [-6.16, 9.41, 18.13], [1.89, 2.11, 18.13], [0.0, 4.75, 19.77], [-8.05, 6.78, 19.77], [2.19, 4.67, 19.77], [-5.87, 6.86, 19.77], [2.72, 3.8, 21.39], [0.04, 2.0, 21.42], [-6.13, 9.43, 21.43], [1.92, 2.09, 21.47], [0.08, 4.8, 23.1], [-8.16, 6.83, 23.3], [2.28, 4.76, 22.97], [-6.02, 6.77, 22.9], [2.95, 3.97, 24.54], [0.06, 2.37, 24.67], [-5.96, 9.39, 24.68], [1.89, 2.47, 24.83], [-5.3, 4.85, 6.73], [2.76, 6.68, 6.74], [-3.24, 4.69, 6.7], [-0.56, 1.07, 6.69], [-2.69, 3.81, 8.26], [-0.01, 7.71, 8.26], [-0.81, 3.65, 8.24], [-3.5, 2.11, 8.24], [-5.38, 4.75, 9.92], [2.67, 6.77, 9.92], [-3.19, 4.67, 9.92], [-0.51, 1.1, 9.92], [-2.67, 3.81, 11.55], [0.01, 7.72, 11.55], [-0.8, 3.65, 11.55], [-3.48, 2.11, 11.55], [-5.36, 4.75, 13.2], [2.69, 6.78, 13.2], [-3.18, 4.67, 13.2], [-0.5, 1.09, 13.2], [-2.67, 3.81, 14.84], [0.01, 7.72, 14.84], [-0.8, 3.65, 14.84], [-3.48, 2.11, 14.84], [-5.36, 4.75, 16.49], [2.69, 6.78, 16.49], [-3.18, 4.67, 16.49], [-0.5, 1.09, 16.49], [-2.67, 3.81, 18.13], [0.01, 7.72, 18.13], [-0.8, 3.65, 18.13], [-3.48, 2.11, 18.13], [-5.36, 4.75, 19.77], [2.69, 6.78, 19.77], [-3.18, 4.67, 19.77], [-0.5, 1.09, 19.77], [-2.69, 3.8, 21.4], [0.02, 7.73, 21.39], [-0.79, 3.69, 21.46], [-3.46, 2.1, 21.4], [-5.51, 4.69, 23.2], [2.76, 6.83, 23.07], [-3.31, 4.62, 23.01], [-0.42, 1.22, 23.17], [-2.71, 3.74, 24.54], [0.07, 7.7, 24.55], [-0.89, 3.96, 24.81], [-3.45, 2.08, 24.67], [-2.33, 6.96, 43.5], [-1.03, 5.08, 42.94], [-3.92, 3.98, 43.04], [-1.38, 8.76, 42.52], [-0.06, 6.91, 41.74], [-1.28, 4.61, 40.56], [-3.55, 4.67, 39.77], [-6.4, 3.65, 39.59], [-0.29, 6.46, 39.42], [-2.57, 6.5, 38.64], [-3.78, 4.24, 37.34], [-6.06, 4.31, 36.57], [0.05, 7.11, 36.43], [-2.78, 6.08, 36.3], [-1.48, 4.23, 35.53], [-6.27, 3.89, 34.23], [0.4, 7.8, 33.46], [-2.44, 6.76, 33.33], [-1.68, 3.81, 33.19], [-3.97, 3.88, 32.43], [0.2, 7.37, 31.15], [-2.06, 7.46, 30.39], [-1.35, 4.47, 30.19], [-4.15, 3.47, 30.13], [-6.39, 3.59, 29.45], [-2.23, 7.09, 28.07], [-0.99, 5.1, 27.19], [-0.42, 2.0, 27.12], [-1.18, 9.0, 27.13], [-0.14, 6.96, 26.19], [-5.91, 8.89, 43.5], [-4.61, 7.01, 42.94], [-7.5, 5.9, 43.04], [-4.96, 10.68, 42.52], [-3.64, 8.83, 41.74], [-4.86, 6.53, 40.56], [-7.13, 6.59, 39.77], [-9.97, 5.57, 39.59], [-3.87, 8.38, 39.42], [-6.15, 8.42, 38.64], [-7.36, 6.16, 37.34], [-9.64, 6.23, 36.57], [-3.53, 9.03, 36.43], [-6.35, 8.0, 36.3], [-5.06, 6.15, 35.53], [-9.85, 5.81, 34.23], [-3.18, 9.72, 33.46], [-6.01, 8.68, 33.33], [-5.26, 5.73, 33.19], [-7.55, 5.8, 32.43], [-3.39, 9.32, 31.11], [-5.64, 9.37, 30.34], [-4.89, 6.44, 30.18], [-7.78, 5.41, 30.05], [-10.05, 5.44, 29.28], [-5.96, 8.99, 28.01], [-4.36, 7.25, 27.21], [-3.76, 4.28, 26.92], [-5.17, 10.7, 26.83], [-3.38, 9.39, 26.42], [1.25, 5.04, 43.5], [2.54, 3.16, 42.94], [-0.34, 2.06, 43.04], [2.2, 6.84, 42.52], [3.52, 4.99, 41.74], [2.3, 2.69, 40.56], [0.02, 2.75, 39.77], [-2.82, 1.73, 39.59], [3.28, 4.54, 39.42], [1.01, 4.58, 38.64], [-0.2, 2.32, 37.34], [-2.49, 2.39, 36.57], [3.63, 5.19, 36.43], [0.8, 4.16, 36.3], [2.1, 2.31, 35.53], [-2.69, 1.97, 34.23], [3.97, 5.88, 33.46], [1.14, 4.84, 33.33], [-8.84, 7.65, 33.19], [-0.39, 1.96, 32.43], [3.75, 5.44, 31.13], [1.47, 5.51, 30.36], [2.21, 2.56, 30.24], [-0.64, 1.5, 30.09], [-2.93, 1.6, 29.31], [1.16, 5.02, 28.08], [2.46, 3.03, 27.32], [-7.15, 6.15, 26.93], [2.12, 6.87, 26.94], [3.02, 4.95, 26.06]], "largest_force_eV_per_A": 0.073}, "run_times": ["structure search with the learned potential PET-MAD and D3 (234 atoms): 609 s on 16 vCPUs (AMD EPYC).", "r²SCAN+rVV10 potentials and edges of a bulk crystal in our DFT code, 2 runs (5 to 8 atoms): 5 s each on 16 vCPUs (AMD EPYC).", "HSE06 band edges of a bulk crystal in our DFT code (8 atoms): 9 s on 16 vCPUs (AMD EPYC).", "HSE06 band edges of a bulk crystal in our DFT code (5 atoms): 28 s on 16 vCPUs (AMD EPYC).", "r²SCAN+rVV10 relaxation of a slab in our DFT code, 5 runs (90 to 234 atoms): 52 to 821 s each on 16 vCPUs (AMD EPYC).", "r²SCAN+rVV10 single point of a slab in our DFT code, 5 runs (90 to 234 atoms): 42 to 365 s each on 16 vCPUs (AMD EPYC)."]}